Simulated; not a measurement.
{"material": "P-3m1 Ba₅Ta₄O₁₅(0001) on Fd-3m MgRh₂O₄(111)", "family": "junctions of semiconductors and insulators", "design": {"substrate": "MgRh2O4", "film": "Ba5Ta4O15", "fit": 1}, "method": "One abrupt interface between two stoichiometric slabs in vacuum, at 0 K, with the film strained to the substrate. Indices are on the axes of each space group's standard setting. Each crystal was relaxed beforehand in r²SCAN+rVV10 in VASP. The learned potential PET-MAD ranked its faces and endings, and with D3 chose the arrangement, and but for magnetic metals and some other magnets set the film's thinning and inner displacements and each slab's far face, which DFT holds as they are. r²SCAN+rVV10 in our DFT code (PAW, 480 eV, dipole correction) relaxed up to 6 Å on each side of the interface, and the same atoms of each slab alone, for up to three pairs of endings. The values are those of the pair with the highest work of separation less the cost of its two cuts, which is the potential's less what the bare slabs gain in DFT. Band edges are those of the unstrained bulk crystals in HSE06, plus any spin–orbit shift from r²SCAN in VASP, lined up by the atoms' potentials in each slab's middle, and followed to the interface along any field there.", "check_against_measurements": {"summary": "The valence offsets were compared with published measurements on 103 pairs, whatever face was measured, and the conduction offsets on 40, many of them derived from measured gaps. They were 0.91 and 0.93 eV off (root mean square). Half of the valence offsets were within 0.38 eV, but 19 missed by over 1 eV, and the worst by 3.9 eV. Sorted afterwards, those with a face that is said to be made neutral by a partly filled plane, or with a warning of a field, did no better than predicting no change, and those with a gap of over 6 eV were about 1.2 eV off. The work and the dipole are unchecked. About a fifth of the library was added after this comparison: most of its magnets, ordered alloys and semimetals, every crystal of over 24 atoms, and those with Pr, Nd or a noble gas.", "properties": {"valence offset": {"bar": "missed, with a mean error in a change of 0.92 eV, against a bar of 0.35 and 1.76 for predicting no change", "least_change_taken_as_resolved": "0.95 eV"}, "conduction offset": {"bar": "missed, with a mean error in a change of 0.70 eV, against a bar of 0.35 and 1.42 for predicting no change", "least_change_taken_as_resolved": "0.95 eV"}}}, "known_limit": "Our DFT code often warns that a k-mesh, which is shifted off Γ, lacks the crystal's symmetry. For 107 bulk crystals with that warning, the HSE06 gaps were within 0.1 eV of VASP's. Its effect on the slabs is untested.", "warnings": ["Nothing tests how far the two crystals would react in time, or whether this interface could be grown. Other faces, endings or oxygen contents can give very different values."], "caution": "Some of these results are doubtful; see the notes after them.", "substrate": {"formula": "MgRh2O4", "space_group": "Fd-3m", "lattice_lengths_A": [8.526, 8.526, 8.526], "face": "(111)", "cells_in_the_ending": 2, "outer_planes_before_relaxing": "Rh, Mg₂ at 0.6 Å, O₈ at 1.3 Å, Rh₆ at 2.5 Å", "on_the_relaxed_bare_face": "each element's outermost atom lies at a depth of 0.0 Å for Rh, 1.1 Å for Mg and 1.3 Å for O", "hse06_gap_eV": 3.12, "r2scan_rvv10_gap_without_spin_orbit_coupling_eV": 1.57, "spin_orbit_coupling_included": true, "bare_ionisation_energy_eV": 4.89, "bare_electron_affinity_eV": 1.77}, "film": {"formula": "Ba5Ta4O15", "space_group": "P-3m1", "lattice_lengths_A": [5.779, 5.779, 11.782], "face": "(0001)", "cells_in_the_ending": 1, "outer_planes_before_relaxing": "Ba, O₃ at 0.5 Å, Ta at 1.4 Å, BaO₃ at 2.8 Å", "on_the_relaxed_bare_face": "each element's outermost atom lies at a depth of 0.0 Å for Ba, 0.2 Å for O and 1.0 Å for Ta", "note": "The lattice lengths are the unstrained crystal's, and the bare levels the strained film's.", "hse06_gap_eV": 4.35, "r2scan_rvv10_gap_without_spin_orbit_coupling_eV": 3.53, "spin_orbit_coupling_included": true, "bare_ionisation_energy_eV": 6.12, "bare_electron_affinity_eV": 1.77}, "fit": "2 cells of Ba₅Ta₄O₁₅(0001) on 2 of MgRh₂O₄(111), with [11-20] along [1-10], in 63.0 Å² and 236 atoms; the film is strained by +4.3% and +4.3% in the plane and −2.7% along its normal", "values": {"valence_offset_eV": -2.16, "conduction_offset_eV": -0.92, "work_of_separation_J_per_m2": 2.07, "shortest_distance_across_A": 2.0, "interface_dipole_eV": -0.92, "alignment": "staggered (type II), with the lower conduction edge in Ba₅Ta₄O₁₅ and the higher valence edge in MgRh₂O₄"}, "standard_errors": {}, "definitions": {"valence_offset_eV": "The film's valence edge less the substrate's.", "conduction_offset_eV": "The film's conduction edge less the substrate's.", "work_of_separation_J_per_m2": "The energy to part the interface into two relaxed slabs, with the film still strained.", "shortest_distance_across_A": "The shortest distance between an atom of the substrate and one of the film.", "interface_dipole_eV": "How far joining raises the film's levels against the substrate's, from where a common vacuum level puts them."}, "search": ["the learned potential PET-MAD, with D3's dispersion, relaxed 32 placings, and has a work of separation of 2.10 J/m² for this one", "MgRh₂O₄(111) is made neutral by a partly filled outer plane, and ends, before relaxing and in 2 cells of its face, in Rh, Mg₂ at 0.6 Å, O₈ at 1.3 Å, Rh₆ at 2.5 Å", "Ba₅Ta₄O₁₅ ends, before relaxing and in one cell of its face, in Ba, O₃ at 0.5 Å, Ta at 1.4 Å, BaO₃ at 2.8 Å"], "other_endings": [], "bonding": "shortest distance across 2.00 Å (O–Mg, the film's atom first); contacts within 1.17 times their covalent radii and 0.7 Å of both atoms' shortest: O–Mg 3.2 per nm² at 2.00–2.03 Å, O–Rh 3.2 per nm² at 2.07 Å, Ba–O 9.5 per nm² at 2.45–3.14 Å, Ta–Rh 1.6 per nm² at 2.57 Å, Ba–Rh 1.6 per nm² at 3.24 Å", "structure": {"cell_A": [[-3.015, 5.221, 0.0], [-9.044, -5.221, 0.0], [0.0, 0.0, 60.48]], "symbols": "Rh Mg Mg O O O O O O O O Rh Rh Rh Rh Rh Rh O O O O O O O O Mg Mg Rh Rh Mg Mg O O O O O O O O Rh Rh Rh Rh Rh Rh O O O O O O O O Mg Mg Rh Rh Mg Mg O O O O O O O O Rh Rh Rh Rh Rh Rh O O O O O O O O Mg Mg Rh Rh Mg Mg O O O O O O O O Rh Rh Rh Rh Rh Rh O O O O O O O O Mg Mg Rh Rh Mg Mg O O O O O O O O Rh Rh Rh Rh Rh Rh O O O O O O O O Mg Mg Rh Ba O O O Ta Ba O O O Ta Ba O O O Ta O O O Ba Ta O O O Ba Ba O O O Ta Ba O O O Ta Ba O O O Ta O O O Ba Ta O O O Ba Ba O O O Ta Ba O O O Ta Ba O O O Ta O O O Ba Ta O O O Ba Ba O O O Ta Ba O O O Ta Ba O O O Ta O O O Ba Ta O O O Ba", "substrate_atoms": 140, "positions_from_the_learned_potential_A": [[-9.07, 1.72, 6.93], [-3.06, 5.19, 7.99], [-6.01, 0.01, 7.98], [-1.6, 0.93, 8.4], [-10.42, 0.94, 8.21], [-3.01, 3.37, 8.4], [-7.68, 0.94, 8.19], [-4.45, 0.91, 8.4], [-6.04, -1.9, 8.19], [-6.03, 3.48, 8.42], [-9.05, -1.74, 8.4], [-7.54, -2.61, 9.42], [-7.54, 2.61, 9.41], [-9.05, -0.01, 9.41], [-4.51, 2.61, 9.43], [-1.52, 2.6, 9.43], [-3.01, 0.01, 9.43], [-9.05, 1.74, 10.54], [-3.01, 1.74, 10.56], [-10.41, -0.91, 10.62], [-4.63, 4.29, 10.63], [-9.01, -3.34, 10.62], [-4.43, -0.97, 10.61], [-7.66, -0.94, 10.59], [-6.07, 1.87, 10.61], [-3.02, 5.22, 11.28], [-6.02, 0.0, 11.3], [-6.03, 3.48, 11.89], [-9.04, -1.74, 11.89], [-9.04, 1.74, 12.51], [-3.01, 1.74, 12.51], [-7.65, -2.54, 13.18], [-4.41, -2.54, 13.18], [-9.04, -0.13, 13.18], [-4.64, 2.68, 13.18], [-10.44, -2.54, 13.18], [-3.01, -0.13, 13.18], [-12.06, 0.0, 13.27], [-6.03, -0.0, 13.27], [-4.52, -0.87, 14.36], [-4.52, 4.35, 14.36], [-6.03, 1.74, 14.36], [-10.55, -0.87, 14.36], [-7.54, -0.87, 14.36], [-9.04, -3.48, 14.36], [-6.03, 3.48, 15.45], [-9.04, -1.74, 15.45], [-7.42, 0.8, 15.54], [-10.67, 0.8, 15.54], [-6.03, -1.61, 15.54], [-1.39, 0.8, 15.54], [-4.64, 0.8, 15.54], [-3.01, 3.61, 15.54], [-9.04, 1.74, 16.2], [-3.01, 1.74, 16.2], [-12.06, 0.0, 16.82], [-6.03, 0.0, 16.82], [-6.03, 3.48, 17.44], [-9.04, -1.74, 17.44], [-4.64, -0.8, 18.1], [-1.39, -0.8, 18.1], [-6.03, 1.61, 18.1], [-10.67, -0.8, 18.1], [-7.42, -0.8, 18.1], [-9.04, -3.61, 18.1], [-9.04, 1.74, 18.19], [-3.01, 1.74, 18.19], [-1.51, 0.87, 19.28], [-10.55, 0.87, 19.28], [-3.01, 3.48, 19.28], [-7.54, 0.87, 19.28], [-4.52, 0.87, 19.28], [-6.03, -1.74, 19.28], [-12.06, 0.0, 20.37], [-6.03, 0.0, 20.37], [-4.41, 2.54, 20.47], [-7.65, 2.54, 20.47], [-3.01, 0.13, 20.47], [-7.42, -2.68, 20.47], [-1.62, 2.54, 20.47], [-9.04, 0.13, 20.47], [-6.03, 3.48, 21.13], [-9.04, -1.74, 21.13], [-9.04, 1.74, 21.74], [-3.01, 1.74, 21.74], [-12.06, 0.0, 22.36], [-6.03, 0.0, 22.36], [-1.62, 0.94, 23.02], [-10.44, 0.94, 23.02], [-3.01, 3.35, 23.02], [-7.65, 0.94, 23.02], [-4.41, 0.94, 23.02], [-6.03, -1.87, 23.02], [-6.03, 3.48, 23.11], [-9.04, -1.74, 23.11], [-7.54, -2.61, 24.2], [-7.54, 2.61, 24.2], [-9.04, 0.0, 24.2], [-4.52, 2.61, 24.2], [-1.51, 2.61, 24.2], [-3.01, -0.0, 24.2], [-9.04, 1.74, 25.29], [-3.01, 1.74, 25.29], [-10.44, -0.94, 25.39], [-1.62, -0.94, 25.39], [-9.04, -3.35, 25.39], [-4.41, -0.94, 25.39], [-7.65, -0.94, 25.39], [-6.03, 1.87, 25.39], [-9.04, -5.22, 26.05], [-6.03, 0.0, 26.06], [-3.01, -1.74, 26.66], [-9.04, -1.74, 26.68], [-6.03, -3.48, 27.31], [-2.99, 1.76, 27.29], [-7.63, -2.49, 27.94], [-4.39, -2.53, 27.97], [-8.98, -0.14, 27.94], [-4.63, 2.69, 27.9], [-10.43, -2.54, 27.96], [-3.0, -0.13, 27.9], [-8.98, -5.18, 28.0], [-5.99, 0.03, 28.03], [-4.46, -0.84, 29.12], [-1.45, -0.84, 29.07], [-5.97, 1.78, 29.12], [-10.52, -0.83, 29.13], [-7.48, -0.84, 29.14], [-8.99, -3.47, 29.13], [-2.94, -1.7, 30.15], [-9.02, -1.72, 30.15], [-7.3, 0.81, 30.39], [-7.46, -4.3, 30.09], [-5.96, -1.51, 30.39], [-1.38, 0.81, 30.22], [-4.54, 0.86, 30.2], [-3.01, 3.63, 30.22], [-8.94, 1.8, 30.88], [-2.89, 1.82, 30.81], [-5.86, 0.1, 31.67], [-1.61, 2.55, 53.55], [-0.15, 0.23, 53.32], [-4.35, 2.43, 53.32], [-3.36, -0.26, 53.32], [-4.63, 0.8, 52.51], [-4.63, 4.28, 51.4], [-3.01, 1.63, 51.06], [-10.75, -1.02, 51.07], [-9.17, -3.43, 51.06], [-1.61, 2.54, 50.03], [-4.63, 0.8, 48.85], [-1.62, 0.8, 48.85], [-3.12, 3.41, 48.85], [-9.15, -1.81, 48.85], [-4.63, 4.28, 47.65], [-0.16, -0.09, 46.65], [-4.64, 2.6, 46.65], [-3.07, -0.1, 46.64], [-1.61, 2.54, 46.41], [-4.63, 0.8, 45.23], [-3.2, 1.65, 44.41], [-10.69, -0.87, 44.41], [-9.07, -3.59, 44.4], [-4.62, 4.27, 43.92], [-1.62, 2.55, 42.32], [-3.05, 5.17, 41.83], [-4.6, 2.47, 41.83], [-3.2, -0.03, 41.84], [-4.63, 0.8, 41.01], [-4.63, 4.28, 39.82], [-3.07, 1.69, 39.59], [-10.65, -0.99, 39.59], [-9.21, -3.52, 39.6], [-1.62, 2.54, 38.58], [-4.63, 0.8, 37.39], [-1.62, 0.8, 37.39], [-3.12, 3.41, 37.39], [-9.15, -1.81, 37.39], [-4.63, 4.28, 36.22], [-3.15, 5.13, 35.27], [-4.58, 2.59, 35.17], [-3.06, -0.06, 35.17], [-1.66, 2.52, 35.0], [-4.57, 0.84, 33.81], [-3.2, 1.63, 32.8], [-10.79, -0.9, 33.06], [-9.18, -3.68, 33.06], [-1.5, -0.86, 32.3], [-7.64, 2.55, 53.55], [-6.18, 0.23, 53.32], [-7.36, -2.79, 53.32], [-9.39, -0.26, 53.32], [-10.66, 0.8, 52.51], [-7.64, -0.94, 51.4], [-9.03, 1.63, 51.06], [-4.72, -1.02, 51.07], [-6.16, 1.79, 51.06], [-7.64, 2.54, 50.03], [-10.66, 0.8, 48.85], [-7.64, 0.8, 48.85], [-6.14, -1.81, 48.85], [-6.14, 3.41, 48.85], [-7.64, -0.94, 47.65], [-6.19, -0.09, 46.65], [-7.65, -2.63, 46.65], [-9.09, -0.1, 46.64], [-7.64, 2.54, 46.41], [-10.66, 0.8, 45.23], [-6.21, -3.57, 44.41], [-4.66, -0.87, 44.41], [-6.06, 1.63, 44.4], [-7.63, -0.95, 43.92], [-4.64, -2.68, 42.32], [-6.06, -0.05, 41.83], [-7.62, -2.75, 41.83], [-9.23, -0.03, 41.84], [-10.66, 0.8, 41.01], [-7.65, -0.94, 39.82], [-9.1, 1.69, 39.59], [-4.62, -0.99, 39.59], [-6.19, 1.71, 39.6], [-7.65, 2.54, 38.58], [-10.66, 0.8, 37.39], [-7.64, 0.8, 37.39], [-6.14, -1.81, 37.39], [-6.14, 3.41, 37.39], [-7.61, -0.92, 36.19], [-6.16, -0.08, 35.19], [-7.63, -2.61, 35.17], [-9.09, -0.09, 35.17], [-7.69, 2.52, 34.8], [-10.74, 0.75, 33.84], [-9.36, 1.56, 32.82], [-4.53, -0.84, 32.94], [-6.0, 1.72, 32.94], [-8.27, -1.31, 32.48]], "relaxed_positions_A": [[-9.07, 1.72, 6.93], [-3.06, 5.19, 7.99], [-6.01, 0.01, 7.98], [-1.6, 0.93, 8.4], [-10.42, 0.94, 8.21], [-3.01, 3.37, 8.4], [-7.68, 0.94, 8.19], [-4.45, 0.91, 8.4], [-6.04, -1.9, 8.19], [-6.03, 3.48, 8.42], [-9.05, -1.74, 8.4], [-7.54, -2.61, 9.42], [-7.54, 2.61, 9.41], [-9.05, -0.01, 9.41], [-4.51, 2.61, 9.43], [-1.52, 2.6, 9.43], [-3.01, 0.01, 9.43], [-9.05, 1.74, 10.54], [-3.01, 1.74, 10.56], [-10.41, -0.91, 10.62], [-4.63, 4.29, 10.63], [-9.01, -3.34, 10.62], [-4.43, -0.97, 10.61], [-7.66, -0.94, 10.59], [-6.07, 1.87, 10.61], [-3.02, 5.22, 11.28], [-6.02, 0.0, 11.3], [-6.03, 3.48, 11.89], [-9.04, -1.74, 11.89], [-9.04, 1.74, 12.51], [-3.01, 1.74, 12.51], [-7.65, -2.54, 13.18], [-4.41, -2.54, 13.18], [-9.04, -0.13, 13.18], [-4.64, 2.68, 13.18], [-10.44, -2.54, 13.18], [-3.01, -0.13, 13.18], [-12.06, 0.0, 13.27], [-6.03, 0.0, 13.27], [-4.52, -0.87, 14.36], [-4.52, 4.35, 14.36], [-6.03, 1.74, 14.36], [-10.55, -0.87, 14.36], [-7.54, -0.87, 14.36], [-9.04, -3.48, 14.36], [-6.03, 3.48, 15.45], [-9.04, -1.74, 15.45], [-7.42, 0.8, 15.54], [-10.67, 0.8, 15.54], [-6.03, -1.61, 15.54], [-1.39, 0.8, 15.54], [-4.64, 0.8, 15.54], [-3.01, 3.61, 15.54], [-9.04, 1.74, 16.2], [-3.01, 1.74, 16.2], [-12.06, 0.0, 16.82], [-6.03, 0.0, 16.82], [-6.03, 3.48, 17.44], [-9.04, -1.74, 17.44], [-4.64, -0.8, 18.1], [-1.39, -0.8, 18.1], [-6.03, 1.61, 18.1], [-10.67, -0.8, 18.1], [-7.42, -0.8, 18.1], [-9.04, -3.61, 18.1], [-9.04, 1.74, 18.19], [-3.01, 1.74, 18.19], [-1.51, 0.87, 19.28], [-10.55, 0.87, 19.28], [-3.01, 3.48, 19.28], [-7.54, 0.87, 19.28], [-4.52, 0.87, 19.28], [-6.03, -1.74, 19.28], [-12.06, 0.0, 20.37], [-6.03, 0.0, 20.37], [-4.41, 2.54, 20.47], [-7.65, 2.54, 20.47], [-3.01, 0.13, 20.47], [-7.42, -2.68, 20.47], [-1.62, 2.54, 20.47], [-9.04, 0.13, 20.47], [-6.03, 3.48, 21.13], [-9.04, -1.74, 21.13], [-9.04, 1.74, 21.74], [-3.01, 1.74, 21.74], [-12.06, 0.0, 22.36], [-6.03, 0.0, 22.36], [-1.62, 0.94, 23.02], [-10.44, 0.94, 23.02], [-3.01, 3.35, 23.02], [-7.65, 0.94, 23.02], [-4.41, 0.94, 23.02], [-6.03, -1.87, 23.02], [-6.03, 3.48, 23.11], [-9.04, -1.74, 23.11], [-7.54, -2.61, 24.2], [-7.54, 2.61, 24.2], [-9.04, 0.0, 24.2], [-4.52, 2.61, 24.2], [-1.51, 2.61, 24.2], [-3.01, 0.0, 24.2], [-9.04, 1.74, 25.29], [-3.01, 1.74, 25.29], [-10.44, -0.94, 25.39], [-1.62, -0.94, 25.39], [-9.04, -3.35, 25.39], [-4.41, -0.94, 25.39], [-7.65, -0.94, 25.39], [-6.03, 1.87, 25.39], [-9.04, -5.22, 26.04], [-6.02, 0.0, 26.06], [-3.01, -1.74, 26.66], [-9.03, -1.74, 26.67], [-6.01, -3.47, 27.29], [-2.99, 1.75, 27.28], [-7.62, -2.48, 27.94], [-4.39, -2.54, 27.98], [-8.98, -0.14, 27.94], [-4.62, 2.69, 27.91], [-10.43, -2.54, 27.96], [-3.0, -0.13, 27.91], [-8.97, -5.18, 28.0], [-5.99, 0.02, 28.06], [-4.46, -0.83, 29.14], [-1.45, -0.84, 29.08], [-5.96, 1.77, 29.14], [-10.51, -0.83, 29.13], [-7.48, -0.84, 29.15], [-8.99, -3.47, 29.13], [-2.93, -1.69, 30.15], [-9.02, -1.73, 30.14], [-7.31, 0.81, 30.4], [-7.47, -4.31, 30.07], [-5.96, -1.51, 30.4], [-1.37, 0.81, 30.18], [-4.52, 0.87, 30.19], [-3.0, 3.62, 30.18], [-8.93, 1.8, 30.89], [-2.89, 1.81, 30.81], [-5.89, 0.08, 31.72], [-1.63, 2.54, 53.55], [-0.16, 0.23, 53.32], [-4.36, 2.43, 53.32], [-3.37, -0.26, 53.32], [-4.64, 0.8, 52.51], [-4.64, 4.28, 51.4], [-3.02, 1.63, 51.06], [-10.77, -1.02, 51.07], [-9.18, -3.44, 51.06], [-1.63, 2.54, 50.03], [-4.64, 0.8, 48.85], [-1.63, 0.8, 48.85], [-3.14, 3.41, 48.85], [-9.16, -1.81, 48.85], [-4.64, 4.28, 47.65], [-0.17, -0.09, 46.65], [-4.65, 2.59, 46.65], [-3.08, -0.11, 46.64], [-1.62, 2.53, 46.41], [-4.64, 0.79, 45.23], [-3.21, 1.65, 44.41], [-10.7, -0.87, 44.41], [-9.09, -3.6, 44.4], [-4.63, 4.27, 43.92], [-1.64, 2.54, 42.32], [-3.06, 5.16, 41.83], [-4.62, 2.47, 41.83], [-3.21, -0.03, 41.84], [-4.64, 0.8, 41.01], [-4.65, 4.28, 39.83], [-3.08, 1.69, 39.59], [-10.67, -1.0, 39.59], [-9.22, -3.52, 39.6], [-1.63, 2.54, 38.58], [-4.64, 0.8, 37.39], [-1.63, 0.8, 37.39], [-3.14, 3.41, 37.39], [-9.16, -1.81, 37.39], [-4.65, 4.27, 36.21], [-3.16, 5.13, 35.28], [-4.59, 2.6, 35.17], [-3.06, -0.06, 35.17], [-1.68, 2.51, 35.0], [-4.57, 0.84, 33.79], [-3.19, 1.63, 32.81], [-10.83, -0.91, 33.07], [-9.22, -3.71, 33.07], [-1.54, -0.89, 32.32], [-7.65, 2.54, 53.55], [-6.19, 0.23, 53.32], [-7.38, -2.79, 53.32], [-9.4, -0.26, 53.32], [-10.67, 0.8, 52.51], [-7.65, -0.94, 51.4], [-9.05, 1.63, 51.06], [-4.74, -1.02, 51.07], [-6.17, 1.79, 51.06], [-7.66, 2.54, 50.03], [-10.67, 0.8, 48.85], [-7.66, 0.8, 48.85], [-6.15, -1.81, 48.85], [-6.15, 3.41, 48.85], [-7.66, -0.95, 47.65], [-6.2, -0.09, 46.65], [-7.67, -2.63, 46.65], [-9.11, -0.11, 46.64], [-7.65, 2.53, 46.41], [-10.67, 0.79, 45.23], [-6.22, -3.57, 44.41], [-4.67, -0.87, 44.41], [-6.07, 1.62, 44.4], [-7.65, -0.95, 43.92], [-4.65, -2.68, 42.32], [-6.08, -0.06, 41.83], [-7.63, -2.75, 41.83], [-9.24, -0.03, 41.84], [-10.67, 0.8, 41.01], [-7.66, -0.94, 39.83], [-9.11, 1.69, 39.59], [-4.64, -1.0, 39.59], [-6.21, 1.7, 39.6], [-7.66, 2.54, 38.58], [-10.67, 0.8, 37.39], [-7.66, 0.8, 37.39], [-6.15, -1.81, 37.39], [-6.15, 3.41, 37.39], [-7.63, -0.93, 36.18], [-6.18, -0.09, 35.18], [-7.65, -2.62, 35.17], [-9.11, -0.1, 35.17], [-7.7, 2.51, 34.79], [-10.76, 0.74, 33.84], [-9.38, 1.54, 32.82], [-4.49, -0.84, 32.93], [-5.99, 1.75, 32.93], [-8.33, -1.33, 32.46]], "largest_force_eV_per_A": 0.035}, "notes_on_the_results": {"warnings": ["Alone, the slab of MgRh₂O₄ has states deep in its gap, as a face that isn't fully reconstructed does. Its bare levels, the dipole and the work may therefore be far from a real surface's, and so may the line-up where the crystals hardly bond.", "In the slab of Ba₅Ta₄O₁₅, the elements' potentials have shifted from the bulk's by amounts that differ by 0.41 eV, and their mean places its edges.", "The joined cell has next to no gap in r²SCAN, so the offsets depend on how the states there are filled."]}, "run_times": ["structure search with the learned potential PET-MAD and D3 (236 atoms): 483 s on 16 vCPUs (AMD EPYC).", "r²SCAN+rVV10 potentials and edges of a bulk crystal in our DFT code, 2 runs (14 to 24 atoms): 6 s each on 16 vCPUs (AMD EPYC).", "HSE06 band edges of a bulk crystal in our DFT code (14 atoms): 12 s on 16 vCPUs (AMD EPYC).", "HSE06 band edges of a bulk crystal in our DFT code (24 atoms): 8 s on 60 vCPUs (AMD EPYC).", "r²SCAN+rVV10 relaxation of a slab in our DFT code, 3 runs (96 to 236 atoms): 130 to 1,975 s each on 16 vCPUs (AMD EPYC, Intel Xeon).", "r²SCAN+rVV10 single point of a slab in our DFT code, 3 runs (96 to 236 atoms): 74 to 454 s each on 16 vCPUs (AMD EPYC, Intel Xeon)."]}